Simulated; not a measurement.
{"formula": "Ca4P6N12S", "space_group": "I-43m", "property": "band gap", "method": {"name": "HSE06, without phonons or spin–orbit coupling, but for the values that name the coupling", "program": "dft"}, "notes": ["HSE06's band edges were sought on its k-mesh, at points where the ground state's bands lie at or near their edges, and where its own levels pointed to a narrower gap. So a place that symmetry doesn't fix is usually taken from those bands, and is only rough.", "Coordinates of k are in the reciprocal axes of the conventional cell."], "values": {"band_gap_eV": 5.51, "gap_type": "indirect", "valence_top_at": "H", "conduction_bottom_at": "Γ", "least_direct_gap_eV": 5.88, "least_direct_gap_at": "near k = (0.06, 0.05, 0.03)", "band_gap_with_spin_orbit_eV": 5.5}, "structure": {"cell": {"a": 8.662}, "sites": [["Ca", "8c", 0.1802, 0.1802, 0.1802], ["P", "12d", 0.25, 0.5, 0], ["N", "24g", 0.1503, 0.1503, 0.4497], ["S", "2a", 0, 0, 0]], "relaxed_in": "r²SCAN", "starting_structure": "a guess, made by putting other elements into another crystal's structure, and relaxing or resizing it with learned potentials"}, "ground_state": {"method": "r²SCAN", "program": "dft", "energy_above_hull_meV_per_atom": 1, "band_gap_eV": 4.71, "magnetic_order": "none"}, "notes_on_the_results": {"notes": ["The gap with spin–orbit coupling is HSE06's, less the 0.01 eV that the coupling takes from the gap in r²SCAN on this structure."], "on_the_method": {"known_error": "In our tests on crystals other than halides to which it gave 4 to 6 eV, HSE06 missed 14 measured band gaps by 0.4 eV on average, nearly always too narrow, and 28 edges of absorption by as much, either way."}}, "run_times": {"this_property": ["HSE06 single point with band energies (23 atoms, 3×3×3 k-mesh, bands at 4 k-points): 34 s on 16 vCPUs (AMD EPYC).", "r²SCAN+SOC single point with band energies (23 atoms, 3×3×3 k-mesh, with a search for the band edges over many further k-points): 40 s on 16 vCPUs (AMD EPYC).", "Together these used 20 vCPU-minutes.", "Of these, the runs added for a study of the band edges with spin–orbit coupling (methods run: r²SCAN+SOC) used 11 vCPU-minutes.", "A calculation may also rest on runs that weren't added for it."]}}